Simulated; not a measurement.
{"formula": "Fr2Rh3Se4", "space_group": "Fmmm", "property": "orbital make-up of the electronic states", "method": {"name": "r²SCAN+rVV10, with Löwdin's projections of the states", "program": "our DFT code", "known_error": "In our tests on 61 crystals, our DFT code and VASP agreed within 0.05 eV on a centre and 1 point on a share nine times in ten, but another choice of orbitals often changes a share by 10 to 60% of itself, and typically moves a centre by 0.1 eV, or by 0.3 for an early metal's d and 0.7 for a metal's p."}, "notes": ["Our DFT code projects the states on free atoms' orbitals, made orthogonal by Löwdin's method, and our own script averages over energy, so counts and shares are approximate.", "A shell's centre is the mean energy of the middle 80% of its filled states, over all its element's atoms, and its marks are the means around their 10% and 90% points. Its count includes its share of the bonds, so a formally empty shell has one too.", "Energies are from the valence-band top, and states are counted down to −12 eV, or −17 for Se 4p. A shell may have gaps between its marks, so its centre is a mean and needn't be a level. Weight in a distant band can pull a mark far out, and the centre too.", "The shares of the highest filled and the lowest empty state are means over any states that are degenerate with them. Those within 0.3 eV can differ, since a flatter band nearby can outweigh that state.", "The rest of the states lies in shells that aren't named, such as most elements' outer s, or in no orbital, as between the atoms. Most metals' empty p shells aren't projected on, so their neighbours' counts and shares take in part of that weight.", "These states are calculated without spin–orbit coupling, which would split Se 4p.", "The remaining notes are on the crystal's structure and ground state.", "Nearly all the compounds of Fr from which the hull is built are copies of like elements' compounds, so a missing competing phase is likelier than usual.", "Without a U, the gap in r²SCAN+rVV10 of a compound with moments on an open d shell can be several times too narrow.", "The magnetic orders were compared without spin–orbit coupling, which is strong on Rh, and can change which is lowest.", "r²SCAN+rVV10 can choose the wrong magnetic order, or give one to a crystal that really has none."], "caution": "The crystal's structure or ground state is in some doubt; see the notes after the results.", "values": {"filled_shells": {"Rh 4d": {"electrons_per_atom": 8.1, "centre_eV": -2.09, "lower_mark_eV": -4.6, "upper_mark_eV": -0.7}, "Se 4p": {"electrons_per_atom": 4.5, "centre_eV": -3.22, "lower_mark_eV": -5.3, "upper_mark_eV": -0.8}}, "shares_within_0.3_eV_of_the_valence_band_top_percent": {"Rh 4d": 57, "Se 4p": 37, "the rest": 5}, "shares_within_0.3_eV_of_the_conduction_band_bottom_percent": {"Rh 4d": 61, "Se 4p": 36, "the rest": 3}, "shares_of_the_highest_filled_state_percent": {"Rh 4d": 70, "Se 4p": 23, "the rest": 6}, "shares_of_the_lowest_empty_state_percent": {"Rh 4d": 56, "Se 4p": 43, "the rest": 2}}, "structure": {"cell": {"a": 6.267, "b": 10.763, "c": 15.084}, "sites": [["Fr", "8i", 0, 0, 0.3412], ["Rh", "4a", 0, 0, 0], ["Rh", "8e", 0.25, 0.25, 0], ["Se", "16m", 0, 0.1672, 0.1099]], "relaxed_in": "r²SCAN+rVV10", "starting_structure": "a guess, made by putting other elements into another crystal's structure, with its cell estimated from like compounds, by learned potentials and a fit to DFT's volumes"}, "ground_state": {"method": "r²SCAN+rVV10", "program": "our DFT code", "energy_above_hull_meV_per_atom": 0, "magnetic_order": "antiferromagnetic", "kind_of_order_is_decided_in_this_method": false}, "notes_on_the_results": {"notes": ["The remaining notes are on the crystal's structure and ground state.", "The magnetic order is undecided, since the lowest states are too close to rank with confidence."]}, "run_times": {"this_property": ["Our DFT code, r²SCAN+rVV10 single point with density of states (18 atoms, 108 k-points, 400-point k-mesh for the density of states, spin-polarised): 4.0 min on 16 vCPUs (Intel Xeon)."]}}